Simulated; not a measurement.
{"material": "amorphous Ge₁₇Sb₁₇Te₆₆", "family": "chalcogenide glasses", "design": {"Ge": 17, "As": 0, "Sb": 17, "Si": 0, "Ga": 0, "chalcogens": {"Te": 100}}, "nominal_atomic_percent": {"Ge": 17, "Sb": 17, "Te": 66.0}, "method": "One small cell of this glass, which a learned potential quenched from the melt. r²SCAN-D3 in the DFT code relaxed the atoms without spin, in a cell whose volume the potential had set, and HSE06 was run on the result. A gap lies between a cell's highest filled and lowest empty levels at Γ. The gap without tail states leaves about four orbitals per hundred atoms out of each band. The formation energy is from the elements' crystals, with no correction. The quench is many orders of magnitude faster than any real melt's, and the glass has no hydrogen or pores, so a deposited film may be denser or lighter. This composition may crystallise or unmix when it is really melted. In tests r²SCAN-D3 lowered the potential's resting cells by 20 to 75 meV/atom, so the potential's structures are approximate.", "check_against_measurements": "None of these values has been checked against measurements.", "atoms_in_the_cell": {"Ge": 14, "Sb": 14, "Te": 55}, "shows_crystalline_order": false, "formation_energy_ev_per_atom": 0.032, "r2scan_gap_ev": 0.36, "r2scan_gap_without_tail_states_ev": 0.891, "hse06_gap_ev": 0.574, "hse06_gap_without_tail_states_ev": 1.176, "relaxation": {"converged": true, "steps": 18, "energy_change_ev": -2.573, "largest_force_left_ev_per_angstrom": 0.044}, "structure_from_the_learned_potential": {"cubic_cell_side_angstrom": 14.147, "positions_angstrom": {"Ge": [[10.283, 3.365, 3.465], [11.249, 3.799, 5.969], [6.521, 10.86, 6.568], [12.828, 6.45, 8.601], [0.133, 1.614, 3.44], [9.917, 9.894, 1.967], [1.073, 6.227, 11.42], [3.223, 1.536, 5.6], [6.889, 2.202, 12.277], [7.082, 12.108, 0.583], [7.247, 14.031, 4.261], [11.164, 0.01, 1.48], [0.889, 13.022, 10.237], [4.324, 8.615, 4.416]], "Sb": [[3.006, 5.063, 4.897], [6.558, 8.116, 0.344], [3.84, 12.196, 3.151], [7.204, 0.717, 7.954], [12.681, 11.571, 4.118], [11.9, 11.605, 11.281], [0.258, 0.333, 13.546], [5.396, 7.038, 7.831], [11.351, 3.165, 13.258], [3.284, 3.835, 13.92], [0.307, 2.732, 7.726], [11.637, 7.769, 4.663], [7.988, 9.2, 10.337], [4.765, 13.421, 11.51]], "Te": [[0.915, 0.377, 6.174], [11.67, 2.118, 7.959], [6.974, 4.937, 9.217], [8.934, 8.063, 3.703], [4.991, 10.584, 13.206], [0.975, 7.04, 7.499], [5.137, 1.881, 10.295], [0.908, 1.396, 10.768], [9.994, 7.223, 11.002], [3.169, 12.363, 9.254], [7.726, 13.813, 12.653], [9.293, 12.419, 2.544], [4.953, 13.724, 5.857], [11.554, 0.193, 12.49], [13.224, 4.713, 10.543], [13.817, 4.299, 5.293], [5.516, 14.091, 1.852], [3.109, 4.615, 11.19], [12.948, 12.466, 8.814], [12.533, 9.597, 2.055], [11.142, 10.177, 6.126], [7.841, 8.52, 7.476], [0.554, 13.347, 2.189], [7.551, 2.574, 4.053], [5.577, 6.284, 4.44], [8.455, 5.956, 1.694], [3.243, 0.521, 13.758], [13.932, 2.9, 0.759], [7.749, 3.422, 6.813], [2.86, 10.815, 0.736], [12.361, 5.309, 2.592], [10.653, 6.166, 7.08], [6.442, 11.906, 9.186], [9.464, 2.154, 0.995], [8.949, 13.368, 6.296], [4.744, 8.105, 10.44], [0.559, 7.013, 13.859], [3.07, 6.585, 0.775], [6.605, 6.599, 12.033], [3.288, 2.733, 3.253], [1.05, 10.671, 5.162], [8.834, 9.674, 13.723], [6.078, 3.624, 0.182], [12.234, 8.536, 10.129], [9.377, 11.563, 9.502], [9.371, 0.85, 9.94], [11.619, 1.03, 4.037], [4.015, 9.668, 6.825], [0.534, 11.54, 12.42], [10.914, 6.201, 0.297], [1.574, 8.398, 9.866], [9.037, 3.487, 11.233], [1.811, 8.555, 3.516], [6.008, 10.319, 3.274], [3.632, 3.557, 7.242]]}}, "structure_relaxed_by_dft": {"cubic_cell_side_angstrom": 14.147, "positions_angstrom": {"Ge": [[10.188, 3.328, 3.521], [11.446, 3.81, 6.026], [6.569, 10.652, 6.783], [12.912, 6.648, 8.471], [0.012, 1.77, 3.431], [10.053, 10.169, 1.973], [1.064, 6.323, 11.408], [3.174, 1.506, 5.579], [6.894, 2.213, 12.358], [7.08, 11.958, 0.756], [6.946, 0.228, 4.366], [11.314, 0.031, 1.706], [0.935, 12.886, 9.923], [4.319, 8.59, 4.349]], "Sb": [[3.065, 5.006, 4.599], [6.453, 8.096, 0.315], [3.798, 11.997, 3.054], [7.199, 1.033, 7.932], [12.786, 11.663, 4.108], [11.919, 11.679, 11.219], [0.215, 0.19, 13.519], [5.135, 6.706, 8.074], [11.494, 3.163, 13.3], [3.166, 3.711, 14.009], [0.405, 2.736, 8.038], [12.097, 7.721, 4.645], [8.036, 8.866, 10.551], [4.676, 13.466, 11.763]], "Te": [[0.831, 0.536, 6.212], [11.76, 2.367, 8.223], [6.76, 4.795, 9.399], [9.378, 8.342, 3.886], [5.065, 10.34, 13.169], [1.017, 6.822, 7.19], [5.082, 1.841, 10.51], [1.085, 1.257, 10.589], [10.352, 7.314, 10.889], [3.048, 12.129, 8.723], [7.425, 13.682, 12.758], [9.186, 12.58, 2.598], [4.808, 13.71, 5.897], [11.353, 14.127, 12.641], [13.18, 4.909, 10.444], [14.083, 4.585, 5.48], [5.569, 14.014, 2.037], [2.94, 4.503, 11.26], [12.779, 12.448, 8.633], [12.648, 9.833, 1.949], [10.742, 10.195, 5.828], [7.578, 8.171, 7.761], [0.606, 13.438, 2.28], [7.379, 2.766, 3.957], [5.59, 6.312, 4.059], [8.696, 6.06, 1.851], [3.222, 0.395, 13.953], [13.929, 2.846, 0.679], [7.794, 3.726, 6.822], [2.924, 10.594, 0.685], [12.742, 5.373, 2.809], [10.811, 6.274, 6.923], [6.341, 11.873, 9.219], [9.6, 2.126, 0.977], [8.681, 13.5, 6.208], [4.353, 8.034, 10.424], [0.572, 7.071, 13.87], [3.057, 6.589, 0.838], [7.019, 6.584, 12.028], [3.286, 2.572, 3.162], [0.929, 10.546, 5.436], [8.845, 9.579, 13.887], [6.04, 3.709, 0.161], [12.167, 8.913, 9.558], [9.263, 11.909, 9.051], [9.257, 0.686, 9.947], [11.567, 1.053, 4.252], [3.984, 9.664, 6.692], [0.499, 11.531, 12.168], [11.122, 6.093, 0.489], [1.664, 8.483, 9.881], [9.035, 3.243, 11.265], [1.725, 8.556, 3.595], [6.033, 10.169, 3.095], [3.711, 3.618, 7.017]]}}, "run_times": ["a learned potential's quench at 0.5 K/ps in LAMMPS, 4 melts to a run, 4 runs (400 atoms): 5,515 to 7,130 s each on 4 vCPUs (AMD EPYC).", "a learned potential's quench of 6 small cells in LAMMPS (82 atoms): 229 s on 4 vCPUs (AMD EPYC).", "r²SCAN-D3 relaxation, 6 runs (82 to 83 atoms): 209 to 888 s each on 16 vCPUs (AMD EPYC, Intel Xeon).", "r²SCAN-D3 single point, 6 runs (82 to 83 atoms): 11 to 25 s each on 16 vCPUs (AMD EPYC, Intel Xeon).", "HSE06 single point, 6 runs (82 to 83 atoms): 39 to 93 s each on 16 vCPUs (AMD EPYC, Intel Xeon)."]}